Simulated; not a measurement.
{"formula": "Rb5Nb2S4Cl9", "space_group": "Immm", "property": "effective masses", "method": {"name": "r²SCAN+rVV10 without spin–orbit coupling or phonons, as the bare bands' conductivity masses, averaged over each edge's carriers at 300 K", "program": "The DFT code and BoltzTraP2 26.3.1"}, "notes": ["A carrier's mass is the harmonic mean over directions.", "The distance to the next band is the least at one k-point, among the states within 0.1 eV of the edge.", "Values are capped at 50 mₑ. A heavier mass is only rough, and the interpolation's noise can make it far too light.", "Coordinates of k are in the reciprocal axes of the conventional cell.", "The remaining notes are on the crystal's structure and ground state.", "The gap in r²SCAN+rVV10 is typically 20 to 30% too narrow, by our tests."], "caution": "Some of these results are doubtful; see the notes after them.", "structure": {"cell": {"a": 7.013, "b": 9.807, "c": 15.798}, "sites": [["Rb", "2a", 0, 0, 0], ["Rb", "8l", 0, 0.2798, 0.3359], ["Nb", "4j", 0.5, 0, 0.4083], ["S", "8n", 0.2528, 0.3976, 0], ["Cl", "2b", 0, 0.5, 0.5], ["Cl", "8l", 0, 0.2417, 0.1336], ["Cl", "8m", 0.2558, 0, 0.2905]], "relaxed_in": "r²SCAN+rVV10", "starting_structure": "a guess, made by putting other elements into another crystal's structure, and relaxing or resizing it with learned potentials"}, "values": {"electron_mass_mₑ": 5.4, "electron_masses_by_direction_mₑ": {"along a": 1.9, "along b": "over 50", "along c": "over 50"}, "electron_density_of_states_mass_mₑ": 8.4, "effective_density_of_conduction_states_at_300_K_per_cm3": 6.1e+20, "conduction_bottom_at": "zone-boundary point k = (0.5, 0.5, 0)", "distance_to_the_next_conduction_band_eV": 0.38, "hole_mass_mₑ": 2.6, "hole_masses_by_direction_mₑ": {"along a": 0.85, "along b": "over 50", "along c": "over 50"}, "hole_density_of_states_mass_mₑ": 7.5, "effective_density_of_valence_states_at_300_K_per_cm3": 5.2e+20, "valence_top_at": "zone-boundary point k = (0.5, 0.5, 0.5)", "distance_to_the_next_valence_band_eV": 1.03}, "ground_state": {"method": "r²SCAN+rVV10", "program": "dft", "energy_above_hull_meV_per_atom": 0, "magnetic_order": "none"}, "notes_on_the_results": {"notes": ["Electrons, whose edge lies at the zone-boundary point k = (0.5, 0.5, 0): 1.86 mₑ along a, 58 along b and 310 along c, with a harmonic mean of 5.38. Their density-of-states mass, with all bands and valleys, is 8.38 mₑ. At the edge's own wavevector, the next band lies 0.54 eV higher. Among the states within 0.1 eV of the edge, that vertical distance falls to about 0.38 eV.", "The valence band comes within 0.02 eV of its top at the zone-boundary point k = (0.5, 0.5, 0) too.", "Holes, whose edge lies at the zone-boundary point k = (0.5, 0.5, 0.5): 0.85 mₑ along a, 2000 along b and 3200 along c, with a harmonic mean of 2.55. Their band comes within 0.02 eV of that edge at the zone-boundary point k = (0.5, 0.5, 0), where the gap counts as direct. Their density-of-states mass, with all bands and valleys, is 7.54 mₑ. At the edge's own wavevector, the next band lies 1.10 eV lower. Among the states within 0.1 eV of the edge, that vertical distance falls to about 1.03 eV."], "on_the_method": {"known_error": "We have no test on bands as narrow as its electrons', whose masses depend strongly on the functional, and whose real carriers often hop as small polarons, while in our tests the holes' masses of nine semiconductors were 13% off HSE06's."}}, "run_times": {"this_property": ["r²SCAN+rVV10 single point with band energies, 5 runs (20 atoms, 24 k-points): from 6 s (bands at 26 k-points) to 39 s (bands at 252 k-points) on 16 vCPUs, summing to 2.0 min.", "BoltzTraP2, band interpolation and Boltzmann transport (20 atoms, 5 bands, 407 irreducible k-points): 4 s on 4 vCPUs (Intel Xeon).", "Together these used 32 vCPU-minutes."]}}